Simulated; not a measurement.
{"material": "F-43m GaP(110) on Pmc2₁ AlInN₂(100) [wurtzite (11-20)]", "family": "junctions of semiconductors and insulators", "design": {"substrate": "AlInN2", "film": "GaP", "fit": 1}, "method": "One abrupt interface between two stoichiometric slabs in vacuum, at 0 K, with the film strained to the substrate. Indices are on the axes of each space group's standard setting. Each crystal was relaxed beforehand in r²SCAN+rVV10 in VASP. The learned potential PET-MAD ranked its faces and endings, and with D3 chose the arrangement, and but for magnetic metals and some other magnets set the film's thinning and inner displacements and each slab's far face, which DFT holds as they are. r²SCAN+rVV10 in our DFT code (PAW, 480 eV, dipole correction) relaxed up to 6 Å on each side of the interface, and the same atoms of each slab alone, for up to three pairs of endings. The values are those of the pair with the highest work of separation less the cost of its two cuts, which is the potential's less what the bare slabs gain in DFT. Band edges are those of the unstrained bulk crystals in HSE06, plus any spin–orbit shift from r²SCAN in VASP, lined up by the atoms' potentials in each slab's middle, and followed to the interface along any field there.", "check_against_measurements": {"summary": "The valence offsets were compared with published measurements on 103 pairs, whatever face was measured, and the conduction offsets on 40, many of them derived from measured gaps. They were 0.91 and 0.93 eV off (root mean square). Half of the valence offsets were within 0.38 eV, but 19 missed by over 1 eV, and the worst by 3.9 eV. Sorted afterwards, those with a face that is said to be made neutral by a partly filled plane, or with a warning of a field, did no better than predicting no change, and those with a gap of over 6 eV were about 1.2 eV off. The work and the dipole are unchecked. About a fifth of the library was added after this comparison: most of its magnets, ordered alloys and semimetals, every crystal of over 24 atoms, and those with Pr, Nd or a noble gas.", "properties": {"valence offset": {"bar": "missed, with a mean error in a change of 0.92 eV, against a bar of 0.35 and 1.76 for predicting no change", "least_change_taken_as_resolved": "0.95 eV"}, "conduction offset": {"bar": "missed, with a mean error in a change of 0.70 eV, against a bar of 0.35 and 1.42 for predicting no change", "least_change_taken_as_resolved": "0.95 eV"}}}, "known_limit": "Our DFT code often warns that a k-mesh, which is shifted off Γ, lacks the crystal's symmetry. For 107 bulk crystals with that warning, the HSE06 gaps were within 0.1 eV of VASP's. Its effect on the slabs is untested.", "warnings": ["Under this face, AlInN₂'s ordered cell has planes with unlike shares of In and Al, where a random alloy's are alike. So its bare levels and the values belong to this ordering and ending, and needn't be the alloy's.", "AlInN₂ is a small ordered cell, which stands for a crystal whose mixed atoms are usually disordered. Its gap and band edges may differ from a random one's by a few tenths of an eV.", "Nothing tests how far the two crystals would react in time, or whether this interface could be grown. Other faces, endings or oxygen contents can give very different values."], "substrate": {"formula": "AlInN2", "space_group": "Pmc2_1", "lattice_lengths_A": [3.288, 5.762, 5.368], "face": "(100)", "cells_in_the_ending": 1, "outer_planes_before_relaxing": "In₂N₂, Al₂N₂ at 1.6 Å", "on_the_relaxed_bare_face": "each element's outermost atom lies at a depth of 0.0 Å for N, 0.0 Å for In and 1.6 Å for Al", "hse06_gap_eV": 2.51, "r2scan_rvv10_gap_without_spin_orbit_coupling_eV": 1.75, "spin_orbit_coupling_included": true, "bare_ionisation_energy_eV": 5.72, "bare_electron_affinity_eV": 3.2}, "film": {"formula": "GaP", "space_group": "F-43m", "lattice_lengths_A": [5.434, 5.434, 5.434], "face": "(110)", "cells_in_the_ending": 1, "outer_planes_before_relaxing": "GaP, GaP at 1.9 Å", "on_the_relaxed_bare_face": "each element's outermost atom lies at a depth of 0.0 Å for P and 0.6 Å for Ga", "note": "The lattice lengths are the unstrained crystal's, and the bare levels the strained film's.", "hse06_gap_eV": 2.21, "r2scan_rvv10_gap_without_spin_orbit_coupling_eV": 1.79, "spin_orbit_coupling_included": true, "bare_ionisation_energy_eV": 5.72, "bare_electron_affinity_eV": 3.51}, "fit": "3 cells of GaP(110) on 2 of AlInN₂(100), with [001] along [001], in 61.9 Å² and 156 atoms; the film is strained by +0.0% and −1.2% in the plane and +0.6% along its normal", "values": {"valence_offset_eV": 0.64, "conduction_offset_eV": 0.34, "work_of_separation_J_per_m2": 1.28, "shortest_distance_across_A": 1.73, "interface_dipole_eV": 0.65, "alignment": "staggered (type II), with the lower conduction edge in AlInN₂ and the higher valence edge in GaP"}, "standard_errors": {}, "definitions": {"valence_offset_eV": "The film's valence edge less the substrate's.", "conduction_offset_eV": "The film's conduction edge less the substrate's.", "work_of_separation_J_per_m2": "The energy to part the interface into two relaxed slabs, with the film still strained.", "shortest_distance_across_A": "The shortest distance between an atom of the substrate and one of the film.", "interface_dipole_eV": "How far joining raises the film's levels against the substrate's, from where a common vacuum level puts them."}, "search": ["the learned potential PET-MAD, with D3's dispersion, relaxed 32 placings of 2 pairs of endings, and has a work of separation of 1.27 J/m² for this one", "AlInN₂ ends, before relaxing and in one cell of its face, in In₂N₂, Al₂N₂ at 1.6 Å", "GaP ends, before relaxing and in one cell of its face, in GaP, GaP at 1.9 Å", "AlInN₂'s indices are on its ordered cell's axes, and its (100) is the (11-20) face of its parent wurtzite"], "other_endings": ["in the same DFT with AlInN₂ ending in Al₂N₂, In₂N₂ at 1.6 Å, which ranks 0.23 J/m² behind: valence offset +1.15 eV, conduction offset +0.85 eV, dipole +0.08 eV and work of separation 1.06 J/m², with a bare ionisation energy of 6.79 eV for AlInN₂ and P–N nearest across (its joined cell's furthest atom, of Ga, moved 0.83 Å)"], "bonding": "shortest distance across 1.73 Å (P–N, the film's atom first); contacts within 1.17 times their covalent radii and 0.7 Å of both atoms' shortest: P–N 1.6 per nm² at 1.73 Å, Ga–N 3.2 per nm² at 1.93–2.01 Å, Ga–In 1.6 per nm² at 2.45 Å, P–In 3.2 per nm² at 2.51–2.52 Å", "structure": {"cell_A": [[5.368, 0.0, 0.0], [0.0, 11.524, 0.0], [0.0, 0.0, 51.2]], "symbols": "Al Al N N In In N N Al Al N N In In N N Al Al N N In In N N Al Al N N In In N N Al Al N N In In N N Al Al N N In In N N Al Al N N In In N N Al Al N N In In N N Al Al N N In In N N Al Al N N In In N N Al Al N N In In N N Al Al N N In In N N Ga P Ga P Ga P Ga P Ga P Ga P Ga P Ga P Ga P Ga P Ga P Ga P Ga P Ga P Ga P Ga P Ga P Ga P Ga P Ga P Ga P Ga P Ga P Ga P Ga P Ga P Ga P Ga P Ga P Ga P", "substrate_atoms": 96, "positions_from_the_learned_potential_A": [[2.76, 3.59, 7.06], [0.07, 2.18, 7.06], [4.51, 3.67, 6.74], [1.82, 2.1, 6.74], [5.34, 4.79, 8.33], [2.66, 0.98, 8.33], [2.15, 4.67, 8.45], [4.83, 1.09, 8.45], [2.7, 3.79, 10.08], [0.02, 1.97, 10.08], [4.59, 3.68, 10.04], [1.9, 2.08, 10.04], [0.0, 4.75, 11.7], [2.69, 1.01, 11.7], [2.19, 4.67, 11.7], [4.87, 1.09, 11.7], [2.7, 3.81, 13.34], [0.01, 1.96, 13.34], [4.57, 3.65, 13.34], [1.89, 2.11, 13.34], [0.0, 4.75, 14.99], [2.69, 1.01, 14.99], [2.19, 4.67, 14.99], [4.87, 1.09, 14.99], [2.7, 3.81, 16.63], [0.01, 1.96, 16.63], [4.57, 3.65, 16.63], [1.89, 2.11, 16.63], [0.0, 4.75, 18.27], [2.69, 1.01, 18.27], [2.19, 4.67, 18.27], [4.87, 1.09, 18.27], [2.7, 3.81, 19.92], [0.01, 1.96, 19.92], [4.57, 3.65, 19.92], [1.89, 2.11, 19.92], [5.32, 4.72, 21.63], [2.67, 0.97, 21.54], [2.15, 4.64, 21.6], [4.84, 1.06, 21.56], [2.66, 3.73, 23.22], [5.31, 1.91, 23.17], [4.52, 3.55, 23.31], [1.82, 2.05, 23.16], [5.34, 4.78, 24.92], [2.01, 1.08, 24.97], [2.09, 4.4, 24.91], [5.14, 0.93, 24.97], [2.76, 9.35, 7.06], [0.07, 7.94, 7.06], [4.51, 9.43, 6.74], [1.82, 7.86, 6.74], [5.34, 10.55, 8.33], [2.66, 6.74, 8.33], [2.15, 10.43, 8.45], [4.83, 6.86, 8.45], [2.7, 9.56, 10.08], [0.02, 7.73, 10.08], [4.59, 9.44, 10.04], [1.9, 7.85, 10.04], [0.0, 10.51, 11.7], [2.69, 6.78, 11.7], [2.19, 10.43, 11.7], [4.87, 6.86, 11.7], [2.7, 9.57, 13.34], [0.01, 7.72, 13.34], [4.57, 9.41, 13.34], [1.89, 7.87, 13.34], [0.0, 10.51, 14.99], [2.69, 6.78, 14.99], [2.19, 10.43, 14.99], [4.87, 6.86, 14.99], [2.7, 9.57, 16.63], [0.01, 7.72, 16.63], [4.57, 9.41, 16.63], [1.89, 7.87, 16.63], [0.0, 10.51, 18.27], [2.69, 6.78, 18.27], [2.19, 10.43, 18.27], [4.87, 6.86, 18.27], [2.7, 9.57, 19.92], [0.01, 7.72, 19.92], [4.57, 9.41, 19.92], [1.89, 7.87, 19.92], [0.0, 10.5, 21.56], [2.68, 6.75, 21.56], [2.18, 10.42, 21.58], [4.83, 6.81, 21.41], [2.7, 9.55, 23.22], [5.32, 7.65, 23.02], [4.56, 9.4, 23.2], [1.82, 7.89, 23.18], [0.09, 10.05, 24.98], [2.58, 6.7, 24.78], [2.21, 10.45, 24.91], [4.61, 6.57, 24.25], [0.7, 1.32, 43.86], [1.84, 10.92, 44.46], [3.0, 10.93, 42.39], [4.35, 1.32, 42.3], [0.34, 1.33, 40.36], [1.69, 10.93, 40.4], [3.01, 10.93, 38.46], [4.35, 1.33, 38.46], [0.32, 1.33, 36.52], [1.67, 10.93, 36.52], [3.01, 10.93, 34.59], [4.35, 1.33, 34.59], [0.32, 1.33, 32.66], [1.67, 10.93, 32.66], [2.96, 10.98, 30.69], [4.36, 1.33, 30.65], [0.2, 1.36, 28.62], [1.62, 10.99, 28.69], [2.94, 10.64, 26.77], [4.23, 1.31, 26.37], [0.7, 5.16, 43.86], [1.84, 3.24, 44.46], [3.0, 3.24, 42.39], [4.35, 5.16, 42.3], [0.34, 5.17, 40.36], [1.69, 3.25, 40.4], [3.01, 3.25, 38.46], [4.35, 5.17, 38.46], [0.32, 5.17, 36.52], [1.67, 3.25, 36.52], [3.01, 3.25, 34.59], [4.35, 5.17, 34.59], [0.32, 5.17, 32.66], [1.67, 3.25, 32.66], [2.98, 3.21, 30.68], [4.34, 5.13, 30.79], [0.42, 5.11, 28.98], [1.68, 3.18, 28.63], [2.83, 3.64, 26.55], [4.39, 5.18, 27.21], [0.7, 9.0, 43.86], [1.84, 7.08, 44.46], [3.0, 7.09, 42.39], [4.35, 9.01, 42.3], [0.34, 9.01, 40.36], [1.69, 7.09, 40.4], [3.01, 7.09, 38.46], [4.35, 9.01, 38.46], [0.32, 9.01, 36.52], [1.67, 7.09, 36.52], [3.01, 7.09, 34.59], [4.35, 9.01, 34.59], [0.32, 9.01, 32.66], [1.67, 7.09, 32.66], [3.07, 7.09, 30.81], [4.32, 9.06, 30.78], [0.37, 9.05, 28.95], [1.66, 7.11, 28.98], [3.07, 7.11, 27.16], [4.48, 8.98, 27.04]], "relaxed_positions_A": [[2.76, 3.59, 7.06], [0.07, 2.18, 7.06], [4.51, 3.67, 6.74], [1.82, 2.1, 6.74], [5.34, 4.79, 8.33], [2.66, 0.98, 8.33], [2.15, 4.67, 8.45], [4.83, 1.09, 8.45], [2.7, 3.79, 10.08], [0.02, 1.97, 10.08], [4.59, 3.68, 10.04], [1.9, 2.08, 10.04], [0.0, 4.75, 11.7], [2.69, 1.01, 11.7], [2.19, 4.67, 11.7], [4.87, 1.09, 11.7], [2.7, 3.81, 13.34], [0.01, 1.96, 13.34], [4.57, 3.65, 13.34], [1.89, 2.11, 13.34], [0.0, 4.75, 14.99], [2.69, 1.01, 14.99], [2.19, 4.67, 14.99], [4.87, 1.09, 14.99], [2.7, 3.81, 16.63], [0.01, 1.96, 16.63], [4.57, 3.65, 16.63], [1.89, 2.11, 16.63], [0.0, 4.75, 18.27], [2.69, 1.01, 18.27], [2.19, 4.67, 18.27], [4.87, 1.09, 18.27], [2.7, 3.81, 19.92], [0.01, 1.96, 19.92], [4.57, 3.65, 19.92], [1.89, 2.11, 19.92], [5.31, 4.72, 21.65], [2.68, 0.97, 21.54], [2.15, 4.63, 21.62], [4.85, 1.06, 21.56], [2.66, 3.72, 23.24], [5.32, 1.9, 23.19], [4.53, 3.54, 23.33], [1.83, 2.03, 23.18], [5.34, 4.78, 24.94], [2.01, 1.08, 25.01], [2.09, 4.37, 24.93], [5.16, 0.92, 25.01], [2.76, 9.35, 7.06], [0.07, 7.94, 7.06], [4.51, 9.43, 6.74], [1.82, 7.86, 6.74], [5.34, 10.55, 8.33], [2.66, 6.74, 8.33], [2.15, 10.43, 8.45], [4.83, 6.86, 8.45], [2.7, 9.56, 10.08], [0.02, 7.73, 10.08], [4.59, 9.44, 10.04], [1.9, 7.85, 10.04], [0.0, 10.51, 11.7], [2.69, 6.78, 11.7], [2.19, 10.43, 11.7], [4.87, 6.86, 11.7], [2.7, 9.57, 13.34], [0.01, 7.72, 13.34], [4.57, 9.41, 13.34], [1.89, 7.87, 13.34], [0.0, 10.51, 14.99], [2.69, 6.78, 14.99], [2.19, 10.43, 14.99], [4.87, 6.86, 14.99], [2.7, 9.57, 16.63], [0.01, 7.72, 16.63], [4.57, 9.41, 16.63], [1.89, 7.87, 16.63], [0.0, 10.51, 18.27], [2.69, 6.78, 18.27], [2.19, 10.43, 18.27], [4.87, 6.86, 18.27], [2.7, 9.57, 19.92], [0.01, 7.72, 19.92], [4.57, 9.41, 19.92], [1.89, 7.87, 19.92], [0.01, 10.49, 21.57], [2.68, 6.75, 21.57], [2.18, 10.41, 21.58], [4.83, 6.8, 21.4], [2.7, 9.55, 23.23], [5.31, 7.64, 23.02], [4.56, 9.39, 23.21], [1.8, 7.9, 23.17], [0.09, 10.03, 24.99], [2.56, 6.7, 24.78], [2.21, 10.44, 24.92], [4.59, 6.55, 24.22], [0.69, 1.33, 43.9], [1.82, 10.93, 44.5], [2.99, 10.93, 42.43], [4.34, 1.33, 42.34], [0.33, 1.33, 40.41], [1.68, 10.94, 40.45], [3.0, 10.93, 38.5], [4.34, 1.33, 38.5], [0.31, 1.33, 36.57], [1.66, 10.94, 36.57], [3.0, 10.93, 34.64], [4.34, 1.33, 34.64], [0.31, 1.33, 32.7], [1.66, 10.94, 32.7], [2.96, 10.98, 30.73], [4.36, 1.33, 30.7], [0.19, 1.35, 28.65], [1.63, 10.99, 28.73], [2.95, 10.63, 26.78], [4.21, 1.31, 26.4], [0.69, 5.17, 43.9], [1.82, 3.25, 44.5], [2.99, 3.25, 42.43], [4.34, 5.17, 42.34], [0.33, 5.17, 40.41], [1.68, 3.25, 40.45], [3.0, 3.25, 38.5], [4.34, 5.17, 38.5], [0.31, 5.17, 36.57], [1.66, 3.25, 36.57], [3.0, 3.25, 34.64], [4.34, 5.17, 34.64], [0.31, 5.17, 32.7], [1.66, 3.25, 32.7], [2.97, 3.21, 30.7], [4.33, 5.13, 30.83], [0.4, 5.11, 28.99], [1.67, 3.18, 28.66], [2.82, 3.67, 26.58], [4.38, 5.21, 27.22], [0.69, 9.01, 43.9], [1.82, 7.09, 44.5], [2.99, 7.09, 42.43], [4.34, 9.01, 42.34], [0.33, 9.01, 40.41], [1.68, 7.09, 40.45], [3.0, 7.09, 38.5], [4.34, 9.01, 38.5], [0.31, 9.01, 36.57], [1.66, 7.09, 36.57], [3.0, 7.09, 34.64], [4.34, 9.01, 34.64], [0.31, 9.01, 32.7], [1.66, 7.09, 32.7], [3.05, 7.09, 30.84], [4.32, 9.06, 30.81], [0.36, 9.05, 28.97], [1.66, 7.1, 29.01], [3.01, 7.13, 27.14], [4.5, 8.96, 27.05]], "largest_force_eV_per_A": 0.022}, "run_times": ["structure search with the learned potential PET-MAD and D3 (156 atoms): 315 s on 16 vCPUs (AMD EPYC).", "r²SCAN+rVV10 potentials and edges of a bulk crystal in our DFT code, 2 runs (2 to 8 atoms): 3 to 5 s each on 16 vCPUs (AMD EPYC).", "HSE06 band edges of a bulk crystal in our DFT code, 2 runs (2 to 8 atoms): 8 to 9 s each on 16 vCPUs (AMD EPYC, Intel Xeon).", "r²SCAN+rVV10 relaxation of a slab in our DFT code, 5 runs (60 to 156 atoms): 37 to 1,026 s each on 16 vCPUs (AMD EPYC).", "r²SCAN+rVV10 single point of a slab in our DFT code, 5 runs (60 to 156 atoms): 31 to 142 s each on 16 vCPUs (AMD EPYC)."]}